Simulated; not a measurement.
{"formula": "Ba3Rh2IrO9", "space_group": "R-3m", "property": "magnetocrystalline anisotropy and orbital moments", "method": {"name": "r²SCAN with spin–orbit coupling, by second variation with a local stand-in for r²SCAN's exchange–correlation kernel in the spins' response", "program": "dft", "known_error": "On 20 ferromagnetic metals in our tests, given their measured structures and orders, it had the measured easy direction for 15 and the anisotropy constant within a factor of two for 10, but another order can reverse its sign."}, "notes": ["These values belong to the calculated collinear order, which may well not be the real one, and another order would have others.", "The finest k-mesh has 1,568 points, with 120 empty bands and a smearing of 0.1 eV.", "An element's sites are numbered as they come in the structure.", "The remaining notes are on the crystal's structure and ground state.", "Without a U, r²SCAN can turn an insulating oxide or halide with moments into a metal.", "r²SCAN can give a metal moments that are too large, or that the real one lacks, and can choose the wrong order."], "caution": "The crystal's structure or ground state is in some doubt; see the notes after the results.", "values": {"anisotropy_constant_MJ_per_m3": null}, "structure": {"cell": {"a": 5.774, "c": 21.695}, "sites": [["Ba", "3a", 0, 0, 0], ["Ba", "6c", 0, 0, 0.224], ["Rh", "6c", 0, 0, 0.3851], ["Ir", "3b", 0, 0, 0.5], ["O", "9e", 0.5, 0, 0], ["O", "18h", 0.1571, 0.8429, 0.5572]], "relaxed_in": "r²SCAN", "starting_structure": "a guess, made by putting other elements into another crystal's structure, and relaxing or resizing it with learned potentials"}, "ground_state": {"method": "r²SCAN", "program": "dft", "energy_above_hull_meV_per_atom": 17, "magnetic_order": "ferromagnetic"}, "notes_on_the_results": {"notes": ["None of the figures below is given as a value, since it is an oxide or a halide that comes out as a metal, which is often false and then spoils the anisotropy.", "Spin–orbit coupling is added to the collinear state by second variation. In r²SCAN the spin moments within atomic spheres are Rh 0.15, Ir 0.12, O1 0.05, O2 0.04 μB. The net spin moment gives μ₀M = 0.05 T. The magnetic atoms are taken to be those of Rh and Ir.", "The easy axis comes out as c. Spins at right angles to it, along a, cost 0.79 meV per magnetic atom more, so K = 1.81 MJ/m³, to within about 1.33 from the k-points and their smearing.", "Orbital moments within atomic spheres, in second variation, with the spins along c and then along a, and positive where parallel to the atom's spin: Rh 0.069 and −0.012; Ir 0.135 and −0.015; O1 0.002 and −0.002; O2 0.010 and 0.001 μB.", "The remaining notes are on the crystal's structure and ground state.", "The Rh ions lie on a symmetry axis and, by a rough count from the net moment, may have their d level partly filled. Uniform strains that split it led to no clearly lower state, but no run started from a Jahn–Teller distortion that alternates from ion to ion. So r²SCAN could have missed a gap that needs such a distortion, or an order of the orbitals or charges."]}, "run_times": {"this_property": ["r²SCAN single point with force-theorem magnetic anisotropy, 2 runs (15 atoms, 196 k-points, spin-polarised): 36 s and 95 s (1,568-point k-mesh for the non-self-consistent bands) on 16 vCPUs (AMD EPYC).", "pymatgen, Ewald sums of magnetic dipoles: 1 s on 4 vCPUs (Intel Xeon).", "Together these used 35 vCPU-minutes."]}}